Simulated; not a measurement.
{"property": "migration barrier, by several methods", "host": "GaP", "host_structure": "zinc-blende", "defect": "interstitial As", "charge": 1, "unpaired_electrons": 0, "definition": "The highest point of the lowest path that was found on which the guest can travel without end in at least one direction, counted from the defect's lowest form (a form is a relaxed local minimum), at a fixed charge and spin. As for diffusion in equilibrium, the path needn't pass through that form, though a guest that starts there has to get out of it first. The guest may take a host atom's site while that atom stays beside it (within 3.3 Å for the lowest form, unless the path has a lower one, and about 4.7 Å on the way, or 0.3 Å more in the larger cell). It leaves out the energy to form the defect, and any trapping at others. That path is r²SCAN's, for travel in all three dimensions. A rough first look in r²SCAN tried the charges +3, +1, 0 and −1. This one was taken as the lowest of those over part of the gap. It needn't be the stable one at a given Fermi level.", "in_every_method": "The structures are r²SCAN's, in fixed supercells on the host's r²SCAN lattice, and the other methods' values are at those. A method shares the doubts of those that it builds on. There is no zero-point, thermal or spin–orbit term, and the two functionals have no added dispersion term. The values are for supercells with no spin polarisation, and a state with opposite moments on two parts of the defect can be lower. A charged cell has a uniform background, and no correction, which would nearly cancel in a barrier.", "check_against_measurements": "The measured barriers were of guests and vacancies, mostly in silicon, all under 2.1 eV, and none of a halogen. RPA+ and CCSD(T) came no nearer than r²SCAN. The search can miss a lower form or path, which no later method would mend, and a measured barrier can include trapping or be along a harder direction.", "methods": [{"method": "r²SCAN", "program": "dft", "how": "Plane-wave PAW DFT, on the host's r²SCAN lattice, with the supercell fixed and all atoms free. Forms were relaxed from many starts and joined by climbing-image elastic bands, in r²SCAN at 420 eV, in 64 sites with 2×2×2 k-points. The search then went on from its low forms and hops in 216 sites with one mean-value k-point. In all it took 177 relaxations and 134 bands in r²SCAN. r²SCAN's barrier is from single points on the deciding structures, at 520 eV with 2×2×2 k-points. Those runs were made earlier, and aren't among the times below.", "known_error": "It missed 20 measured barriers in covalent semiconductors by 0.11 eV on average (at worst 0.75 too low).", "barrier_eV": 0.85}, {"method": "HSE06", "program": "dft", "how": "r²SCAN's value, plus the change from r²SCAN to HSE06 in self-consistent single points, in 64 sites at 520 eV with 2×2×2 k-points.", "known_error": "It missed 20 measured barriers in covalent semiconductors by 0.14 eV on average (at worst 0.76 too low).", "barrier_eV": 0.89}, {"method": "RPA+ on r²SCAN's orbitals", "program": "dft", "how": "r²SCAN's value, plus the change from r²SCAN to exact exchange with random-phase correlation and a local short-range correction, evaluated once on r²SCAN's orbitals. That is for the whole cell of 64 sites at 500 eV, without the cores' correlation, at the one k-point (½, ½, 0).", "known_error": "It missed 19 measured barriers in covalent semiconductors by 0.11 eV on average (at worst 0.78 too low). Another k-point moved its change by up to 0.24 eV in a test with a small gap, and by 0.03 or less in four others.", "barrier_eV": 0.83, "each_run_with_its_scf": ["11.2 minutes on 32 vCPUs, with 18 GiB", "11.5 minutes on 32 vCPUs, with 18 GiB"]}, {"method": "RPA+ on HSE06's orbitals", "program": "dft", "how": "HSE06's value, plus the change from HSE06 to exact exchange with random-phase correlation and a local short-range correction, evaluated once on HSE06's orbitals. That is for the whole cell of 64 sites at 500 eV, without the cores' correlation, at the one k-point (½, ½, 0).", "known_error": "It missed 20 measured barriers in covalent semiconductors by 0.11 eV on average (at worst 0.77 too low). Other k-points moved its change by up to 0.05 eV in five hops in Si and Ge.", "barrier_eV": 0.84, "each_run_with_its_scf": ["15.9 minutes on 32 vCPUs, with 24 GiB", "23.9 minutes on 32 vCPUs, with 24 GiB"]}, {"method": "CCSD(T) embedded in RPA+", "program": "dft", "how": "The value in RPA+ on HSE06's orbitals, plus the change when coupled cluster with singles, doubles and perturbative triples replaces it for a region around the defect, in the same cell and at the same k-point. It keeps about 8 to 11 virtual natural orbitals for each occupied one, with an MP2 correction for more. The rest of the crystal stays in RPA+.", "known_error": "It missed 20 measured barriers in covalent semiconductors by 0.11 eV on average (at worst 0.73 too low). A larger region or more virtual orbitals moved it by up to 0.03 eV in five simple closed-shell hops.", "why_null": "It wasn't run, since a region of whole shells, with all the nearest neighbours of the atoms that change, would have over about 48 occupied orbitals, the limit that was set for these machines' memory.", "barrier_eV": null}], "structures": {"about": "r²SCAN's places in the smaller cell, in Å, of the atoms near the change, at the minimum and then at the saddle, where like atoms are paired by nearness. The saddle needn't lie beside the minimum, so the arrows needn't show a single hop, and an atom's periodic image may be nearer to the guest than the place that is shown.", "unit_cell_ang": [[5.451, 0.0, 0.0], [0.0, 5.451, 0.0], [0.0, 0.0, 5.451]], "supercell_ang": [[0.0, 0.0, 10.902], [10.902, 0.0, 0.0], [0.0, 10.902, 0.0]], "atoms": ["As 0.00 0.00 0.00 → 0.58 -1.06 0.80", "P 0.82 2.99 -0.82 → 0.45 0.69 -0.48", "Ga 1.33 5.09 -1.32 → 1.40 4.18 -1.40", "P 2.81 2.54 -0.01 → 2.89 2.94 -0.05", "P 0.01 2.54 -2.81 → 0.02 2.84 -2.79", "P 2.85 5.70 -2.85 → 2.75 5.52 -2.77", "P -0.15 5.94 0.15 → 0.03 5.52 -0.02", "Ga -1.48 1.31 -1.43 → -1.46 1.53 -1.50", "Ga -1.41 -1.35 1.41 → -1.61 -1.66 1.52", "Ga 1.43 1.31 1.48 → 1.61 1.68 1.39", "Ga 1.42 -1.34 -1.42 → 1.54 -1.34 -1.65", "P -0.01 -2.61 2.81 → -0.02 -2.81 2.90", "P 2.79 -2.63 -0.01 → 2.74 -2.67 -0.02", "P 2.80 0.00 2.79 → 2.75 0.09 2.72", "Ga 1.42 -3.84 1.46 → 1.37 -4.07 1.40", "Ga -1.28 4.15 1.28 → -1.34 4.17 1.33"]}, "run_times": ["r²SCAN single point, in the DFT code, 2 runs (65 atoms): 16 to 18 s each on 16 vCPUs (AMD EPYC).", "HSE06 single point, in the DFT code, 2 runs (65 atoms): 89 to 162 s each on 16 vCPUs (AMD EPYC).", "RPA+ single point on r²SCAN's orbitals, in the DFT code, 2 runs (65 atoms): 673 to 693 s each on 32 vCPUs (AMD EPYC).", "RPA+ single point on HSE06's orbitals, in the DFT code, 2 runs (65 atoms): 953 to 1,434 s each on 32 vCPUs (AMD EPYC, Intel Xeon)."]}